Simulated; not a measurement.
{"property": "local vibrational modes of a defect", "host": "α-Al₂O₃", "formula": "Al2O3", "defect": "C on a site of Al paired with Mg on a site of Al", "symbol": "C_Al–Mg_Al", "charge": "-1", "space_group_of_the_host": "R-3c", "series": ["Local modes of C on a site of Al paired with another defect, in α-Al₂O₃", "Local modes of C_Al–Mg_Al in α-Al₂O₃, by charge", "Local modes of C_Al–Mg_Al(-1) across hosts"], "method": "Every value is calculated by DFT, and not measured, in the plane-wave PAW program VASP 6.6.1, and is in the meta-GGA r²SCAN unless it's under another method's name. The cell has 80 sites, on the lattice of r²SCAN in our DFT code, with one mean-value k-point, a cutoff of 500 eV and the PAW files Al, C_GW_new, Mg and O_GW_new. Its charge has a uniform background, and its forces no correction for that. Each run began with a rough one in PBEsol, from neutral atoms, whose mismatch in charge can set off a BRMIX warning there. The form and spin that it starts from were the lowest at this charge in HSE06, in a search of many sites, shapes and spins in our DFT code, on an earlier build, in which this charge is stable for some Fermi levels. That leaves out states whose carrier spreads into the host's bands. Such a search misses a lower form in about 4% of cases. r²SCAN relaxed that start, and moved the light atom (C#1) by ±0.02 Å along three axes. The other force constants began as the perfect supercell's in r²SCAN, with guessed springs for new bonds. Those that a local mode needs were then calculated, by further moves along it, until at least 95% of it lay along calculated moves. That analysis is by our own code. To compare methods, the screened hybrid HSE06 and the GGAs PBEsol and RPBE were each set to relax the defect in that cell, and to move it there along the highest of those modes, up to three (only the highest of a degenerate set), allowing for a small change in their shape. All keep that one lattice. Each method's own would change its values. There is no dispersion term, spin–orbit coupling, temperature or zero-point expansion of the lattice.", "lab_check": "For modes of heavier atoms, r²SCAN passed a check against 45 measured lines in semiconductors, with none in an oxide. It found no mode for one. Its harmonic values of the rest were 2.0% off on average and 9% at worst, and its changes between defects in one host were 8% off, with the right sign in 269 of the 270 that were over 3%. HSE06 was about 2% off, and PBEsol and RPBE 3 to 4% too low. Over both H and heavier atoms, 45 isotope shifts were 4.6% off. Most of the measured lines were read in abstracts, reviews and tables, and no mode in a gap of the host's bands was among them.", "known_error": "In 95 defects in oxides, nitrides and other crystals with wide gaps, a cell of about twice this size changed local modes by 0.5% on average and 2.6% at most, but for one that relaxed otherwise. A 2×2×2 k-mesh changed those of about 120 defects by 0.2% on average and 3% at most. Harder PAW files at 950 eV changed 115 defects' modes by 0.5% on average and 7% at most. Moving every atom changed three defects' by at most 0.2%. A mode near a band's edge can count as local in one cell and not in another, and one can be missed if it's weakly localised, above all in a gap, or if it lies mostly on a displaced neighbour. Under 1,000 cm⁻¹ HSE06's values, which come from its forces, are now and then rough. ", "definitions": "A local mode here lies outside the perfect crystal's phonon bands (over 1% above their top, or in a gap and 2.5% clear of them), and has at least 30% of its kinetic energy on the light atoms and their neighbours. The defect's other atoms may have modes of their own, which are given apart, and only where they were calculated and lie over 2% above the bands. The point group is that of the atoms within about 3 Å of the defect, to 0.05 Å. Modes that it makes degenerate are given as one, at their mean, since the cell's shape and its k-points can split them, and can lower the point group too. Wavenumbers are harmonic unless they're called anharmonic, and are for each element's commonest isotope. Whether a mode shows in infrared absorption or Raman scattering isn't calculated. A light atom's force constants and own wavenumbers are with every other atom held, along its three principal axes, and aren't lines of a spectrum. Its quartiles are those of the wavenumbers among which its kinetic energy along that axis is shared once all atoms move. Inside the host's bands these are rough, since they rest mostly on the perfect crystal's force constants, and are no sharp lines. A small v is a vacancy.", "structure_in_r²SCAN": {"shape": "One C lies 0.63 Å from a 6-fold site of Al, with 3 O at 1.37 to 1.42 Å. One Mg lies on a 6-fold site of Al, with 6 O at 1.94 to 2.08 Å. Those two atoms are 2.96 Å apart.", "point_group": "C1", "atoms_Å": {"C#1": "0.000 0.000 0.000", "O#2": "0.777 -1.110 0.231", "O#3": "-1.383 -0.089 0.280", "O#4": "0.619 1.248 0.273", "Mg#5": "-0.025 -2.781 1.003"}, "largest_force_left_eV/Å": 0.009}, "electrons_in_r²SCAN": {"net_spin_μB": 1, "moments_in_the_atoms'_spheres_μB": {"C#1": 0.54}, "least_gap_within_one_spin_at_the_k_point_eV": 4.49, "energies_of_other_net_spins_above_it_unrelaxed_eV": {"3 μB": 7.41}}, "top_of_the_host's_phonon_bands_in_r²SCAN": "877 cm⁻¹, from the force constants of a perfect cell of 190 sites. Those lack the long-range field of the longest longitudinal optical waves, which may lie higher, or in a gap. Without that field a gap among the optical bands can also close, and a mode in it then isn't listed.", "local_modes": [{"r²SCAN_wavenumber_cm⁻¹": 1130, "degeneracy": 1, "lies": "29% above the host's phonon bands", "motion": "It mainly stretches O#2–C#1.", "shares_of_its_kinetic_energy": {"C#1": 0.7, "O#2": 0.2, "O#3": 0.02, "O#4": 0.02}, "moves_for_a_longest_of_1": {"C#1": "-0.58 0.81 -0.08", "O#2": "0.24 -0.37 0.11", "O#3": "0.10 -0.11 -0.02", "O#4": "0.07 -0.13 -0.01"}, "changes_of_bonds_with_those_moves": {"C#1–O#2": 1.45, "C#1–O#3": -0.6, "C#1–O#4": -0.52}, "direction_of_C#1's_move": "86° from the c axis", "isotopes_in_r²SCAN": [{"change": "¹³C in place of ¹²C at C#1", "wavenumber_cm⁻¹": 1099, "shift_cm⁻¹": -30.8}, {"change": "¹⁸O in place of ¹⁶O at O#2", "wavenumber_cm⁻¹": 1118, "shift_cm⁻¹": -11.8}], "by_method_cm⁻¹": {"r²SCAN": 1130, "HSE06": 1181, "PBEsol": 1140, "RPBE": 1123}, "methods'_range_as_%_of_their_mean": 5.0}, {"r²SCAN_wavenumber_cm⁻¹": 1032, "degeneracy": 1, "lies": "18% above the host's phonon bands", "shares_of_its_kinetic_energy": {"C#1": 0.68, "O#3": 0.08, "O#4": 0.08, "O#2": 0.03}, "moves_for_a_longest_of_1": {"C#1": "-0.82 -0.58 0.02", "O#2": "0.13 0.12 -0.01", "O#3": "0.27 0.11 -0.07", "O#4": "0.21 0.21 0.07"}, "changes_of_bonds_with_those_moves": {"C#1–O#3": -1.13, "C#1–O#4": 1.15}, "direction_of_C#1's_move": "89° from the c axis", "isotopes_in_r²SCAN": [{"change": "¹³C in place of ¹²C at C#1", "wavenumber_cm⁻¹": 1005, "shift_cm⁻¹": -27.2}], "by_method_cm⁻¹": {"r²SCAN": 1032, "HSE06": 1093, "PBEsol": 1042, "RPBE": 1022}, "methods'_range_as_%_of_their_mean": 6.7}], "light_atoms_in_r²SCAN": [{"atom": "C#1", "neighbours_Å": {"O#2": 1.374, "O#3": 1.414, "O#4": 1.419}, "principal_axes": [{"axis": "-0.60 0.80 -0.05", "force_constant_eV/Å²": 42.9, "own_wavenumber_cm⁻¹": 986, "quartiles_cm⁻¹": [740, 1130, 1130]}, {"axis": "0.80 0.60 -0.02", "force_constant_eV/Å²": 36.0, "own_wavenumber_cm⁻¹": 903, "quartiles_cm⁻¹": [740, 1030, 1030]}, {"axis": "-0.02 0.05 1.00", "force_constant_eV/Å²": 15.0, "own_wavenumber_cm⁻¹": 582, "quartiles_cm⁻¹": [480, 580, 650]}]}], "bonds_by_method_Å": {"mean from C#1 to O#2, O#3 and O#4": {"r²SCAN": 1.403, "HSE06": 1.391, "PBEsol": 1.397, "RPBE": 1.405}}, "host_crystal": {"primitive_cell_Å": ["-4.7596 0.0000 0.0000", "2.3798 -4.1219 0.0000", "-2.3798 1.3740 4.3321"], "supercell_matrices": {"80 sites": [[-2, -2, 0], [-2, 0, 0], [0, 0, -2]]}}, "run_times": ["r²SCAN relaxation, force constants and local modes, in VASP, in the small cell (80 atoms): 2,929 s on 16 vCPUs (AMD EPYC).", "HSE06 relaxation and displacements, in VASP, in the small cell (80 atoms): 2,965 s on 32 vCPUs (AMD EPYC).", "PBEsol relaxation and displacements, in VASP, in the small cell (80 atoms): 666 s on 16 vCPUs (AMD EPYC).", "RPBE relaxation and displacements, in VASP, in the small cell (80 atoms): 647 s on 16 vCPUs (AMD EPYC).", "r²SCAN single point at another spin, in VASP, in the small cell (80 atoms): 186 s on 16 vCPUs (Intel Xeon)."]}